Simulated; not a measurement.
{"material": "R3m BaTiO₃(11-20) on P-4m2 AlInAs₂(100) [zincblende (110)]", "family": "junctions of semiconductors and insulators", "design": {"substrate": "AlInAs2", "film": "BaTiO3 R3m", "fit": 1}, "method": "One abrupt interface between two stoichiometric slabs in vacuum, at 0 K, with the film strained to the substrate. Indices are on the axes of each space group's standard setting. Each crystal was relaxed beforehand in r²SCAN+rVV10 in VASP. The learned potential PET-MAD ranked its faces and endings, and with D3 chose the arrangement, and but for magnetic metals and some other magnets set the film's thinning and inner displacements and each slab's far face, which DFT holds as they are. r²SCAN+rVV10 in our DFT code (PAW, 480 eV, dipole correction) relaxed up to 6 Å on each side of the interface, and the same atoms of each slab alone, for up to three pairs of endings. The values are those of the pair with the highest work of separation less the cost of its two cuts, which is the potential's less what the bare slabs gain in DFT. Band edges are those of the unstrained bulk crystals in HSE06, plus any spin–orbit shift from r²SCAN in VASP, lined up by the atoms' potentials in each slab's middle, and followed to the interface along any field there.", "check_against_measurements": {"summary": "The valence offsets were compared with published measurements on 103 pairs, whatever face was measured, and the conduction offsets on 40, many of them derived from measured gaps. They were 0.91 and 0.93 eV off (root mean square). Half of the valence offsets were within 0.38 eV, but 19 missed by over 1 eV, and the worst by 3.9 eV. Sorted afterwards, those with a face that is said to be made neutral by a partly filled plane, or with a warning of a field, did no better than predicting no change, and those with a gap of over 6 eV were about 1.2 eV off. The work and the dipole are unchecked. About a fifth of the library was added after this comparison: most of its magnets, ordered alloys and semimetals, every crystal of over 24 atoms, and those with Pr, Nd or a noble gas.", "properties": {"valence offset": {"bar": "missed, with a mean error in a change of 0.92 eV, against a bar of 0.35 and 1.76 for predicting no change", "least_change_taken_as_resolved": "0.95 eV"}, "conduction offset": {"bar": "missed, with a mean error in a change of 0.70 eV, against a bar of 0.35 and 1.42 for predicting no change", "least_change_taken_as_resolved": "0.95 eV"}}}, "warnings": ["Under this face, AlInAs₂'s ordered cell has planes with unlike shares of In and Al, where a random alloy's are alike. So its bare levels and the values belong to this ordering and ending, and needn't be the alloy's.", "AlInAs₂ is a small ordered cell, which stands for a crystal whose mixed atoms are usually disordered. Its gap and band edges may differ from a random one's by a few tenths of an eV.", "Nothing tests how far the two crystals would react in time, or whether this interface could be grown. Other faces, endings or oxygen contents can give very different values."], "caution": "Some of these results are doubtful; see the notes after them.", "substrate": {"formula": "AlInAs2", "space_group": "P-4m2", "lattice_lengths_A": [4.14, 4.14, 5.898], "face": "(100)", "cells_in_the_ending": 1, "outer_planes_before_relaxing": "AlAs, InAs at 2.1 Å", "on_the_relaxed_bare_face": "each element's outermost atom lies at a depth of 0.0 Å for As, 0.8 Å for Al and 2.2 Å for In", "hse06_gap_eV": 1.4, "r2scan_rvv10_gap_without_spin_orbit_coupling_eV": 1.22, "spin_orbit_coupling_included": true, "bare_ionisation_energy_eV": 5.45, "bare_electron_affinity_eV": 4.05}, "film": {"formula": "BaTiO3", "space_group": "R3m", "lattice_lengths_A": [5.654, 5.654, 6.944], "face": "(11-20)", "cells_in_the_ending": 1, "outer_planes_before_relaxing": "O, BaTiO at 1.4 Å, O₂ at 2.8 Å (the cut goes through a plane of O₂, and leaves it partly filled, with O)", "on_the_relaxed_bare_face": "each element's outermost atom lies at a depth of 0.0 Å for O, 1.0 Å for Ba and 1.2 Å for Ti", "note": "The lattice lengths are the unstrained crystal's, and the bare levels the strained film's.", "hse06_gap_eV": 3.67, "r2scan_rvv10_gap_without_spin_orbit_coupling_eV": 2.6, "spin_orbit_coupling_included": true, "bare_ionisation_energy_eV": 6.92, "bare_electron_affinity_eV": 3.25}, "fit": "1 cell of BaTiO₃(11-20) on 1 of AlInAs₂(100), with [1-10-1] along [010], in 24.4 Å² and 59 atoms; the film is strained by +4.2% and +3.4% in the plane and −0.9% along its normal", "values": {"valence_offset_eV": -3.94, "conduction_offset_eV": -1.67, "work_of_separation_J_per_m2": 1.57, "shortest_distance_across_A": 1.82, "interface_dipole_eV": -2.47, "alignment": "a broken gap (type III), with the lower conduction edge in BaTiO₃ and the higher valence edge in AlInAs₂"}, "standard_errors": {"valence_offset_eV": 0.2, "conduction_offset_eV": 0.2, "interface_dipole_eV": 0.2}, "definitions": {"valence_offset_eV": "The film's valence edge less the substrate's.", "conduction_offset_eV": "The film's conduction edge less the substrate's.", "work_of_separation_J_per_m2": "The energy to part the interface into two relaxed slabs, with the film still strained.", "shortest_distance_across_A": "The shortest distance between an atom of the substrate and one of the film.", "interface_dipole_eV": "How far joining raises the film's levels against the substrate's, from where a common vacuum level puts them.", "standard_errors": "Rough allowances for tied endings, a field in a slab, charge in r²SCAN's bands or a semimetal's gap on the k-mesh. They aren't statistical, and leave out the method's own error."}, "search": ["the learned potential PET-MAD, with D3's dispersion, relaxed 32 placings of 2 pairs of endings, and has a work of separation of 1.64 J/m² for this one", "AlInAs₂ ends, before relaxing and in one cell of its face, in AlAs, InAs at 2.1 Å", "BaTiO₃ ends, before relaxing and in one cell of its face, in O, BaTiO at 1.4 Å, O₂ at 2.8 Å (the cut goes through a plane of O₂, and leaves it partly filled, with O)", "AlInAs₂'s indices are on its ordered cell's axes, and its (100) is the (110) face of its parent zincblende"], "other_endings": ["in the same DFT with AlInAs₂ ending in InAs, AlAs at 2.1 Å, which ranks 0.50 J/m² behind: valence offset −3.42 eV, conduction offset −1.15 eV, dipole −1.83 eV and work of separation 1.08 J/m², with a bare ionisation energy of 5.33 eV for AlInAs₂ and O–In nearest across (its joined cell's furthest atom, of Ba, moved 0.27 Å; less sure, for charge in r²SCAN's own bands)"], "bonding": "shortest distance across 1.82 Å (O–Al, the film's atom first); contacts within 1.17 times their covalent radii and 0.7 Å of both atoms' shortest: O–Al 4.1 per nm² at 1.82 Å, Ba–As 4.1 per nm² at 3.22 Å", "structure": {"cell_A": [[4.14, 0.0, 0.0], [0.0, 5.898, 0.0], [0.0, 0.0, 57.6]], "symbols": "In As Al As In As Al As In As Al As In As Al As In As Al As In As Al As O Ba Ti O O O Ba Ti O O O Ba Ti O O O Ba Ti O O O Ba Ti O O O Ba Ti O O O Ba Ti O O", "substrate_atoms": 24, "positions_from_the_learned_potential_A": [[4.14, 5.46, 7.62], [2.07, 4.08, 6.96], [2.07, 2.95, 9.14], [0.0, 1.6, 9.21], [0.0, 5.88, 11.3], [2.07, 4.27, 11.26], [2.07, 2.95, 13.35], [0.0, 1.6, 13.35], [0.0, 0.0, 15.42], [2.07, 4.3, 15.42], [2.07, 2.95, 17.49], [0.0, 1.6, 17.49], [0.0, 0.0, 19.56], [2.07, 4.3, 19.56], [2.07, 2.95, 21.63], [0.0, 1.6, 21.63], [0.0, 0.0, 23.7], [2.07, 4.3, 23.7], [2.06, 2.94, 25.77], [4.13, 1.6, 25.76], [4.13, 0.02, 27.87], [2.06, 4.31, 27.8], [2.06, 2.88, 29.81], [4.13, 1.53, 29.96], [2.22, 4.27, 50.64], [0.21, 5.69, 49.6], [2.34, 3.03, 49.43], [0.07, 2.64, 49.49], [2.22, 4.13, 48.0], [2.19, 1.08, 48.21], [0.22, 2.76, 46.7], [2.37, 5.83, 46.76], [0.06, 5.67, 46.76], [2.21, 1.16, 45.35], [2.21, 4.11, 45.31], [0.22, 5.75, 43.93], [2.35, 2.9, 43.93], [0.07, 2.71, 43.93], [2.21, 4.11, 42.55], [2.21, 1.16, 42.51], [0.22, 2.8, 41.13], [2.35, 5.85, 41.13], [0.07, 5.66, 41.13], [2.21, 1.16, 39.75], [2.21, 4.11, 39.71], [0.22, 5.75, 38.33], [2.35, 2.9, 38.33], [0.07, 2.71, 38.33], [2.21, 4.13, 36.94], [2.21, 1.16, 36.79], [0.23, 2.73, 35.6], [2.37, 5.76, 35.46], [0.04, 5.62, 35.46], [2.16, 1.02, 33.94], [2.19, 4.09, 34.16], [0.22, 5.45, 32.54], [2.39, 2.75, 32.93], [0.04, 2.63, 32.97], [2.12, 3.76, 31.39]], "relaxed_positions_A": [[4.14, 5.46, 7.62], [2.07, 4.08, 6.96], [2.07, 2.95, 9.14], [0.0, 1.6, 9.21], [0.0, 5.88, 11.3], [2.07, 4.27, 11.26], [2.07, 2.95, 13.35], [0.0, 1.6, 13.35], [0.0, 0.0, 15.42], [2.07, 4.3, 15.42], [2.07, 2.95, 17.49], [0.0, 1.6, 17.49], [0.0, 0.0, 19.56], [2.07, 4.3, 19.56], [2.07, 2.95, 21.63], [0.0, 1.6, 21.63], [0.0, 0.0, 23.7], [2.07, 4.3, 23.7], [2.05, 2.95, 25.77], [4.12, 1.6, 25.77], [4.1, 0.04, 27.88], [2.04, 4.33, 27.82], [2.05, 2.91, 29.82], [4.1, 1.54, 30.0], [2.24, 4.22, 50.6], [0.23, 5.64, 49.57], [2.36, 2.98, 49.4], [0.09, 2.59, 49.45], [2.23, 4.08, 47.97], [2.21, 1.03, 48.18], [0.24, 2.71, 46.66], [2.38, 5.77, 46.73], [0.08, 5.61, 46.73], [2.23, 1.11, 45.32], [2.23, 4.05, 45.28], [0.23, 5.69, 43.9], [2.37, 2.84, 43.9], [0.09, 2.65, 43.9], [2.23, 4.06, 42.52], [2.23, 1.11, 42.48], [0.23, 2.74, 41.09], [2.37, 5.79, 41.09], [0.09, 5.6, 41.09], [2.23, 1.11, 39.71], [2.23, 4.05, 39.68], [0.23, 5.69, 38.29], [2.37, 2.84, 38.29], [0.09, 2.65, 38.29], [2.23, 4.09, 36.94], [2.22, 1.13, 36.8], [0.25, 2.7, 35.57], [2.39, 5.74, 35.43], [0.07, 5.6, 35.46], [2.19, 1.01, 33.94], [2.21, 4.07, 34.17], [0.25, 5.43, 32.5], [2.41, 2.74, 32.91], [0.06, 2.64, 32.97], [2.15, 3.8, 31.4]], "largest_force_eV_per_A": 0.033}, "notes_on_the_results": {"warnings": ["In the slab of BaTiO₃, the elements' potentials have shifted from the bulk's by amounts that differ by 0.63 eV, and their mean places its edges.", "BaTiO₃'s bare levels, and so the dipole, are those of its partly filled plane, and may be far from a real surface's. So may the line-up, where the crystals hardly bond.", "In r²SCAN's narrower gaps the two crystals' bands overlap, so charge that passes between them may make the offsets too small."]}, "run_times": ["structure search with the learned potential PET-MAD and D3 (59 atoms): 252 s on 16 vCPUs (AMD EPYC).", "r²SCAN+rVV10 potentials and edges of a bulk crystal in our DFT code, 2 runs (4 to 5 atoms): 4 to 8 s each on 16 vCPUs (AMD EPYC, Intel Xeon).", "HSE06 band edges of a bulk crystal in our DFT code, 2 runs (4 to 5 atoms): 6 to 7 s each on 16 vCPUs (AMD EPYC).", "r²SCAN+rVV10 relaxation of a slab in our DFT code, 5 runs (24 to 59 atoms): 23 to 233 s each on 16 vCPUs (Intel Xeon).", "r²SCAN+rVV10 single point of a slab in our DFT code, 5 runs (24 to 59 atoms): 25 to 122 s each on 16 vCPUs (Intel Xeon)."]}